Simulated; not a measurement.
{"reaction": "Pt(MeCp)(CH3)3 + SiCl4 → Pt(MeCp)(CH3)2Cl + SiCl3CH3", "what": "Exchange of ligands in the gas: CH3 on Pt changes places with Cl on the Si of SiCl4.", "abbreviations": {"MeCp": "methylcyclopentadienyl, C6H7"}, "about": "One reaction of two uncharged molecules in the gas. The first is a precursor for atomic layer or chemical vapour deposition, a fragment of one or the product of its earlier exchanges, and the other a co-reactant, etchant, by-product or radical that it may meet. Such reactions run where doses overlap, and are only analogues of those on a surface. The reaction was listed by rule, so the same pair may react faster in another way, and its molecules may never have been made. Each is taken as a monomer, though some, such as BH3 and many of Al's, dimerise. Formulas show which atoms are joined, and no multiple bonds.", "method": {"program": "PySCF 2.15.1, in Gaussian basis sets with density fitting. Elements beyond Kr have scalar-relativistic core potentials, and lighter ones no relativity.", "search": "The learned potential OrbMol-v2 searched each molecule's shapes, conformers and spins. It sought the path from random guesses with the bonds half made, and by drawing the free molecules together, and followed each saddle down on both sides. Isomers of one complex are taken to interconvert freely.", "structures": "The lowest few forms of each molecule and the lowest path's saddles were relaxed in ωB97X-D3(BJ), in def2-TZVP with def2-SVP on C and H. So were that path's intermediates, and the reactants' complex and the deepest one where the potential binds them by over 34 kJ/mol, in one whole spin. That functional also gave the harmonic vibrations (by finite differences), the dipoles, the Mayer bond orders and the Hirshfeld charges, whose free atoms are spherical, spin-restricted Hartree–Fock ones.", "energies": "Single points on those structures in def2-TZVPD, with no counterpoise correction. ωB97M-V is the main method, and each molecule has the spin that is lowest in it. Open shells are unrestricted, and so is a singlet saddle, pair's complex or molecule with a partly filled d shell, where ωB97X-D3(BJ) finds that lower. Those states were tested for stability only in that functional, from which the others start. The d⁰ molecules of Cr, Ru and Os were tested too, unless a doubt says otherwise, but are taken as open shells only where all four functionals prefer that by 8 kJ/mol or more, since exact exchange favours it. Other singlet molecules are restricted and untested. r²SCAN has no exact exchange, and usually puts barriers too low. Spin–orbit coupling is left out, but for the levels of free O, OH and halogen atoms, which are from separate first-order PBE0 runs in our DFT code.", "thermal_terms": "Ideal gases at 1 bar, of rigid rotors with unscaled harmonic vibrations, each in one conformer. The entropy of modes under about 100 cm⁻¹ is damped by Grimme's formula. All the methods share these terms.", "rates": "Transition-state theory from the free reactants over each saddle, with Eckart's tunnelling. That is in series with their meeting, as hard spheres 5 Å across, and with the products' parting, by detailed balance with such a meeting (or for a single product, with its falling apart at kT/h). They're forward rates, in the limit of high pressure, with any complex in a steady state. An error of 10 kJ/mol changes one eightfold at 300 °C. The shared entropies' error can be tenfold too, and isn't in the spread."}, "known_errors": ["Against measurements on small molecules, ωB97M-V missed three of our five marks. Its reaction enthalpies are off by 7 kJ/mol on average (8%) in 27 cases with no transition metal, which passed, and by 20 (24%) in 14 with one, which missed. Its 16 rates of abstraction are off threefold on average, which passed. Its 12 other rates are off twentyfold, and their changes between like cases by 106%, which missed. The worst are its only two of transition metals: Ti(NMe2)4 with NH3 is ten million times too slow, for no known reason, and Fe(CO)4 with H2, which changes spin, 20,000 times too fast. Its 20 activation energies are off by 7 kJ/mol (42%), which missed. In that order CCSD(T), which lacks that Ti case, is off by 6%, 16%, elevenfold, eightfold and 21%. Four more cases have no calculated rate. Nearly all the rates are of silanes and germanes, and none is of Mo, W, Ru, Rh or Ir, nor of an exchange between centres, a silylation, an addition to an oxo or a transfer of O.", "In 47 random cases with a rate, most of them small, a separate search from other random starts gave one over ten times higher in 1 (2%), by 300,000 times, and over ten times lower in 2.", "DFT refines only the potential's lowest saddle for a stage, unless that fails. "], "molecules": {"Pt(MeCp)(CH3)3": {"spin": "singlet", "reacting_bonds": ["Pt–C 2.05 Å, order 0.95"], "charges_e": ["Pt +0.49"], "dipole_D": 1.75, "symmetry_number": 1}, "SiCl4": {"spin": "singlet", "reacting_bonds": ["Si–Cl 2.02 Å, order 1.25"], "charges_e": ["Si +0.34"], "dipole_D": 0.01, "symmetry_number": 12}, "Pt(MeCp)(CH3)2Cl": {"spin": "singlet", "reacting_bonds": ["Pt–Cl 2.32 Å, order 0.79"], "charges_e": ["Pt +0.49"], "dipole_D": 5.04, "symmetry_number": 1}, "SiCl3CH3": {"spin": "singlet", "reacting_bonds": ["Si–C 1.84 Å, order 1.18"], "charges_e": ["Si +0.36"], "dipole_D": 2.03, "symmetry_number": 3}}, "reaction_enthalpy_at_298_K_kJ_mol": {"ωB97M-V": -4.9, "PW6B95-D3(BJ)": -7.5, "PBE0-D3(BJ)": -8.3, "r²SCAN-D4": -7.6, "range": "3.4 kJ/mol, of values near zero", "signs": "agree"}, "of_which_zero_point_kJ_mol": 1.0, "reaction_entropy_at_298_K_J_mol_K": 10.6, "ωB97M-V_reaction_free_energy_at_1_bar_kJ_mol": {"100 °C": -9.2, "200 °C": -10.8, "300 °C": -12.5, "400 °C": -14.3}, "paths": [{"whole_spin": "singlet", "tries": 224, "path": "The lowest found. A lower one may exist.", "stages": [{"saddle_between": "the reactants' complex and the products' complex, by descents on the potential, whose saddle is like this one", "imaginary_mode_cm-1": "121i", "enthalpy_over_the_free_reactants_at_298_K_kJ_mol": {"ωB97M-V": 165.6, "PW6B95-D3(BJ)": 158.1, "PBE0-D3(BJ)": 163.7, "r²SCAN-D4": 165.5, "range": "7.5 kJ/mol, 5% of their mean size", "signs": "agree"}, "of_which_zero_point_kJ_mol": 3.3, "entropy_at_298_K_J_mol_K": -186.9, "parting": ["Pt–C 2.76 Å, order 0.19", "Si–Cl 2.41 Å, order 0.62"], "forming": ["Pt–Cl 3.03 Å, order 0.34", "Si–C 1.88 Å, order 1.06"], "charge_on_the_first_reactants_atoms_e": 0.57, "structure_Å": "Pt 0.00 0.00 0.00; C 1.68 -2.15 -0.42; H 0.90 -1.60 -0.99; H 1.55 -2.12 0.67; H 1.57 -3.20 -0.72; C -0.97 0.11 -1.81; H -0.53 0.97 -2.34; H -0.77 -0.80 -2.39; H -2.05 0.24 -1.67; C -1.39 -1.45 0.39; H -1.04 -2.03 1.26; H -1.50 -2.13 -0.47; H -2.36 -1.00 0.61; C 0.00 3.33 -0.77; H -0.03 4.36 -0.36; H -0.96 3.15 -1.27; H 0.81 3.28 -1.52; C 0.24 2.34 0.32; C -0.80 1.58 1.05; H -1.87 1.80 1.00; C -0.13 0.81 2.10; H -0.63 0.20 2.86; C 1.23 0.88 1.84; H 2.02 0.33 2.35; C 1.45 1.84 0.75; H 2.43 2.06 0.33; Cl 4.31 -3.19 0.24; Si 3.41 -1.53 -0.81; Cl 4.30 -0.12 0.44; Cl 2.33 0.32 -1.92; Cl 4.33 -1.94 -2.61"}], "lowest_complexes_found": [{"what": "the products' complex", "enthalpy_over_the_free_reactants_at_298_K_kJ_mol": {"ωB97M-V": -30.7, "PW6B95-D3(BJ)": -33.6, "PBE0-D3(BJ)": -34.8, "r²SCAN-D4": -29.0, "range": "5.8 kJ/mol, 18% of their mean size", "signs": "agree"}, "entropy_at_298_K_J_mol_K": -159.4, "parting": ["Pt–C 4.69 Å, order 0.00", "Si–Cl 4.31 Å, order 0.00"], "forming": ["Pt–Cl 2.32 Å, order 0.75", "Si–C 1.83 Å, order 1.20"], "charge_on_the_first_reactants_atoms_e": 0.26}]}], "rates": {"°C": [100, 200, 300, 400], "log10_rate_constant_cm3_per_molecule_and_s": {"ωB97M-V": [-39.4, -34.4, -31.1, -28.7], "PW6B95-D3(BJ)": [-38.4, -33.6, -30.4, -28.1], "PBE0-D3(BJ)": [-39.2, -34.2, -30.9, -28.6], "r²SCAN-D4": [-39.4, -34.4, -31.1, -28.7], "range": [1.0, 0.8, 0.7, 0.6]}, "ωB97M-V_log10_chance_per_collision": [-29.7, -24.8, -21.5, -19.2], "ωB97M-V_limited_at_300_°C_by": "a saddle", "ωB97M-V_tunnelling_factor_at_the_highest_saddle": [1.0, 1.0, 1.0, 1.0]}, "doubts": ["Some of these results are doubtful; see the notes after them."], "notes_on_the_results": {"doubts": ["On the potential the singlet saddle's descent towards the reactants stops in a strained form, about 151 kJ/mol over them. The way between the two wasn't sought, so the barrier may be higher."]}, "run_times": ["search over shapes, conformers and spins, with the learned potential OrbMol-v2 (26 atoms): 144 s on 16 vCPUs (AMD EPYC).", "ωB97X-D3(BJ) relaxations and vibrations, and single points in four functionals, in PySCF, 4 runs (5 to 26 atoms): 105 to 3,207 s each on 8 vCPUs (AMD EPYC, Intel Xeon).", "search over shapes, conformers and spins, with the learned potential OrbMol-v2, 3 runs (5 to 23 atoms): 10 to 186 s each on 4 vCPUs (AMD EPYC, Intel Xeon).", "search for a reaction's path, with the learned potential OrbMol-v2, 2 runs (31 atoms): 3,086 to 3,090 s each on 16 vCPUs (AMD EPYC).", "ωB97X-D3(BJ) saddle search and vibrations, and single points in four functionals, in PySCF (31 atoms): 3,432 s on 32 vCPUs (AMD EPYC).", "ωB97X-D3(BJ) relaxation of a complex, its vibrations, and single points in four functionals, in PySCF (31 atoms): 4,023 s on 32 vCPUs (Intel Xeon)."]}